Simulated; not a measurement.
{"subject": "Diffusion of Al along the Σ7 (321)[-111] symmetric tilt boundary of Rh (fcc)", "series": ["Solutes and the host's own atoms diffusing along the Σ7 (321)[-111] symmetric tilt boundary of Rh (fcc), in which the moving element changes", "Diffusion of Al along grain boundaries of Rh (fcc), in which the boundary changes", "Diffusion of Al along the Σ7 (321)[-111] symmetric tilt boundary of metals, in which the host changes"], "method": "Plane-wave PAW r²SCAN, at a cutoff of 450 eV, with no spin–orbit coupling, zero-point energy, tunnelling or entropy. The periodic cell has 144 sites and one defect, 8.5 Å from its images. Its size is fixed, as are the atoms at its second boundary, 12.4 Å away. The perfect crystal's cell has 108 sites, and meshes that are about as dense. A learned potential proposed the defect's forms and the hops between them, some of several atoms at once, within about 4.5 Å of the boundary. An optimiser of ours then relaxed on r²SCAN's forces the forms that might be lowest, and the forms and saddles of the lowest routes, aiming at 0.03 eV/Å, on 5 k-points and with a Gaussian smearing of 0.25 eV. Those runs had no spin. Hops in which atoms pass from site to site in a ring round the cell were left out. Each relaxed hop was traced from end to end, in steps that move no atom by more than about 1 Å, so a short one may have no points but its ends and its top. No frequencies were calculated. Each energy is a single point on 29 k-points, with a search for lower electronic states, extrapolated from a smearing of 0.15 eV. There the program solves a few k-points and interpolates to the rest, and the search's trials take a coarser mesh. The other methods are such single points on r²SCAN's deciding structures, on 29 k-points, scaled to their own volume of Rh: PBEsol (360 eV, lengths × 0.9943) and RPBE (360 eV, lengths × 1.0142). Lengths, charges and moments are r²SCAN's. A route is a chain of hops that carries Al on without end, at least partly along the named direction, and its migration barrier is its highest point over that defect's lowest form. A guest and its vacancy or extra atom travel together, within about half the cell's width, so routes on which they part are left out. Each activation energy counts from the lowest state in its own cell, so where the boundary binds the mover it can have a higher one than the crystal and still carry more. An activation energy adds the cost of forming that defect from the lowest state of Al in the same cell, with the host's atoms taken from or given to the perfect crystal.", "known_errors": "In random cases without a gap, a second search, twice as hard and on another potential, changed the easiest direction's value by 0.03 eV on average (2% of the mean value), and by over 0.1 eV in 4 of 32, and the other direction's by 0.02 eV on average (1% of the mean value), and by over 0.1 eV in 3 of 32. In tests, mostly of metals' grain boundaries, a new search in a cell of about twice the area changed the easiest direction's value by 0.15 eV on average (8% of the mean value), and by over 0.1 eV in 7 of 12, and the other direction's by 0.13 eV on average (6% of the mean value), and by over 0.1 eV in 3 of 11. One ordered boundary or interface at 0 K isn't a real one, which is more disordered and has many routes.", "lab_check": "This sort missed its lab check, of activation energies in metals. Differences between guests in one metal were off by 0.41 eV, or 148% of their measured size. Differences between metals' self-diffusion were off by 0.50 eV, or 54% of their measured size. Most guests' measurements are of the triple product, which includes segregation, and were compared with the route's top over the guest in the perfect crystal. The median of three of our higher-energy boundaries stood for a polycrystal. Each was taken in its easiest direction, though a real polycrystal needs the harder ones too.", "clean_boundary": {"method": "r²SCAN", "crystal": "fcc", "sigma": 7, "disorientation_deg": 38.21, "energy_J_m2": 1.349, "excess_volume_A": 0.25, "work_of_separation_J_m2": 4.01, "roomiest_hole_radius_A": 2.13, "roomiest_hole_radius_in_the_bulk_A": 1.9, "repeat_in_coincidence_cells": 1, "found_by": "A search of 1,778 trials on interatomic potentials, ranked by the learned PET-MAD, varied the grains' slide, the boundary's number of atoms and its repeat, at the crystal's composition. r²SCAN relaxed the lowest candidates, and this is the lowest of those that ended soundly, or the simplest that ties with it."}, "in_the_perfect_crystal": [{"defect": "Al on a site", "searched": {"PET-MAD": {"starts": 5, "forms": 1}, "r²SCAN": {"forms": 1}}, "forms": [{"form": "A", "Al": {"neighbours_A": {"Rh": [2.68, 2.68, 2.68, 2.68, 2.68, 2.68, 2.68, 2.68, 2.68, 2.68, 2.68, 2.68]}, "next_atom_beyond_those_A": 3.79, "Voronoi_volume_A3": 13.6, "from_the_nearest_Rh_site_A": 0.0, "Bader_charge_e": 2.12}, "over_the_lowest_form_eV": {"r²SCAN": 0.0}}], "lowest_form_over_the_lowest_state_of_Al_here_eV": {"r²SCAN": 0.0, "PBEsol": 0.0, "RPBE": 0.0}}, {"defect": "Al in place of Rh, with one Rh vacancy", "searched": {"PET-MAD": {"starts": 20, "forms": 4, "paths": 9}, "r²SCAN": {"forms": 3, "paths": 2}}, "forms": [{"form": "A", "Al": {"neighbours_A": {"Rh": [2.66, 2.66, 2.66, 2.66, 2.68, 2.68, 2.68, 2.69, 2.69, 2.7, 2.7, 2.74]}, "next_atom_beyond_those_A": 3.76, "Voronoi_volume_A3": 13.7, "from_the_nearest_Rh_site_A": 0.05, "Bader_charge_e": 2.12}, "emptiest_Rh_site_before_it_was_emptied": {"neighbours_A": {"Rh": [2.69, 2.69, 2.69, 2.69, 2.69, 2.69, 2.69, 2.69, 2.69, 2.69, 2.69, 2.69]}, "next_atom_beyond_those_A": 3.8, "Voronoi_volume_A3": 13.7}, "nearest_atom_to_that_site_now_A": 2.64, "Al_to_that_A": 5.33, "over_the_lowest_form_eV": {"r²SCAN": 0.0}}, {"form": "B", "Al": {"neighbours_A": {"Rh": [2.63, 2.63, 2.63, 2.64, 2.67, 2.67, 2.71, 2.71, 2.71, 2.71, 2.74]}, "next_atom_beyond_those_A": 3.72, "Voronoi_volume_A3": 14.6, "from_the_nearest_Rh_site_A": 0.06, "Bader_charge_e": 2.07}, "emptiest_Rh_site_before_it_was_emptied": {"neighbours_A": {"Rh": [2.69, 2.69, 2.69, 2.69, 2.69, 2.69, 2.69, 2.69, 2.69, 2.69, 2.69, 2.69]}, "next_atom_beyond_those_A": 3.8, "Voronoi_volume_A3": 13.7}, "nearest_atom_to_that_site_now_A": 2.62, "Al_to_that_A": 2.62, "over_the_lowest_form_eV": {"r²SCAN": 0.07}}], "lowest_form_over_the_lowest_state_of_Al_here_eV": {"r²SCAN": 1.77, "PBEsol": 2.0, "RPBE": 1.66}, "main_hops": [{"hop": 1, "between_forms": ["B", "B"], "atoms_that_move_A": [["Al", 2.56]], "Al_at_the_top": {"neighbours_A": {"Rh": [2.4, 2.4, 2.4, 2.4]}, "next_atom_beyond_those_A": 2.94, "Voronoi_volume_A3": 16.8, "Bader_charge_e": 2.07}, "top_over_its_two_ends_eV": {"r²SCAN": [0.75, 0.75]}, "top_over_the_lowest_form_eV": {"r²SCAN": 0.82}}, {"hop": 2, "between_forms": ["B", "B"], "atoms_that_move_A": [["Rh", 2.62]], "Rh_at_the_top": {"neighbours_A": {"Al": [2.39], "Rh": [2.44, 2.48, 2.57, 2.79, 2.8, 3.04, 3.04]}, "next_atom_beyond_those_A": 3.39, "Voronoi_volume_A3": 17.2, "Bader_charge_e": -0.33}, "top_over_its_two_ends_eV": {"r²SCAN": [1.63, 1.63]}, "top_over_the_lowest_form_eV": {"r²SCAN": 1.7}}], "lowest_route_in_any_direction": {"hops_in_a_repeat": 4, "repeat_A": 2.69, "highest_hop": 2, "migration_barrier_eV": {"r²SCAN": 1.7, "PBEsol": 1.81, "RPBE": 1.55}}}, {"defect": "Al as an interstitial, or on a site beside an interstitial Rh atom", "not_calculated": "The learned potential put this defect's forms, and any routes that it found, over 1 eV above another's."}], "at_the_boundary": [{"defect": "Al on a site", "searched": {"PET-MAD": {"starts": 25, "forms": 9}, "r²SCAN": {"forms": 3}}, "forms": [{"form": "A", "Al": {"height_A": 0.51, "neighbours_A": {"Rh": [2.44, 2.49, 2.51, 2.53, 2.55, 2.57, 2.61, 2.62, 2.71]}, "next_atom_beyond_those_A": 3.43, "Voronoi_volume_A3": 13.6, "from_the_nearest_Rh_site_A": 0.09, "Bader_charge_e": 2.09}, "over_the_lowest_form_eV": {"r²SCAN": 0.0}}], "lowest_form_over_the_lowest_state_of_Al_here_eV": {"r²SCAN": 0.0, "PBEsol": 0.0, "RPBE": 0.0}}, {"defect": "Al in place of Rh, with one Rh vacancy", "searched": {"PET-MAD": {"starts": 292, "forms": 262, "paths": 415}, "r²SCAN": {"forms": 16, "paths": 14, "further_tops_looked_at": 25}}, "forms": [{"form": "A", "Al": {"height_A": 0.5, "neighbours_A": {"Rh": [2.44, 2.5, 2.52, 2.52, 2.54, 2.55, 2.55, 2.57, 2.71]}, "next_atom_beyond_those_A": 3.54, "Voronoi_volume_A3": 13.3, "from_the_nearest_Rh_site_A": 0.1, "Bader_charge_e": 2.1}, "emptiest_Rh_site_before_it_was_emptied": {"height_A": 0.52, "neighbours_A": {"Rh": [2.48, 2.52, 2.55, 2.58, 2.59, 2.6, 2.61, 2.64, 2.66]}, "next_atom_beyond_those_A": 3.45, "Voronoi_volume_A3": 14.0}, "nearest_atom_to_that_site_now_A": 2.13, "Al_to_that_A": 3.36, "over_the_lowest_form_eV": {"r²SCAN": 0.0}}, {"form": "B", "Al": {"height_A": 0.5, "neighbours_A": {"Rh": [2.44, 2.49, 2.5, 2.52, 2.53, 2.55, 2.6, 2.61, 2.73]}, "next_atom_beyond_those_A": 3.48, "Voronoi_volume_A3": 13.4, "from_the_nearest_Rh_site_A": 0.11, "Bader_charge_e": 2.09}, "emptiest_Rh_site_before_it_was_emptied": {"height_A": 0.52, "neighbours_A": {"Rh": [2.48, 2.52, 2.55, 2.58, 2.59, 2.6, 2.61, 2.64, 2.66]}, "next_atom_beyond_those_A": 3.45, "Voronoi_volume_A3": 14.0}, "nearest_atom_to_that_site_now_A": 2.09, "Al_to_that_A": 4.59, "over_the_lowest_form_eV": {"r²SCAN": 0.09}}, {"form": "C", "Al": {"height_A": 0.49, "neighbours_A": {"Rh": [2.45, 2.5, 2.52, 2.52, 2.55, 2.56, 2.57, 2.6, 2.66]}, "next_atom_beyond_those_A": 3.46, "Voronoi_volume_A3": 13.4, "from_the_nearest_Rh_site_A": 0.08, "Bader_charge_e": 2.1}, "emptiest_Rh_site_before_it_was_emptied": {"height_A": 0.52, "neighbours_A": {"Rh": [2.48, 2.52, 2.55, 2.58, 2.59, 2.6, 2.61, 2.64, 2.66]}, "next_atom_beyond_those_A": 3.45, "Voronoi_volume_A3": 14.0}, "nearest_atom_to_that_site_now_A": 2.19, "Al_to_that_A": 3.51, "over_the_lowest_form_eV": {"r²SCAN": 0.1}}, {"form": "D", "Al": {"height_A": 0.74, "neighbours_A": {"Rh": [2.52, 2.55, 2.55, 2.59, 2.6, 2.62]}, "next_atom_beyond_those_A": 2.92, "Voronoi_volume_A3": 16.3, "from_the_nearest_Rh_site_A": 0.22, "Bader_charge_e": 1.94}, "emptiest_Rh_site_before_it_was_emptied": {"height_A": 0.52, "neighbours_A": {"Rh": [2.48, 2.52, 2.55, 2.58, 2.59, 2.6, 2.61, 2.64, 2.66]}, "next_atom_beyond_those_A": 3.45, "Voronoi_volume_A3": 14.0}, "nearest_atom_to_that_site_now_A": 2.18, "Al_to_that_A": 2.34, "over_the_lowest_form_eV": {"r²SCAN": 0.35}}, {"form": "E", "Al": {"height_A": 0.82, "neighbours_A": {"Rh": [2.5, 2.55, 2.55, 2.61, 2.65, 2.69, 2.72, 2.76, 2.8, 2.92, 3.08]}, "next_atom_beyond_those_A": 3.48, "Voronoi_volume_A3": 14.7, "from_the_nearest_Rh_site_A": 0.08, "Bader_charge_e": 2.03}, "emptiest_Rh_site_before_it_was_emptied": {"height_A": 0.85, "neighbours_A": {"Rh": [2.48, 2.52, 2.6, 2.62, 2.64, 2.68, 2.73, 2.77, 2.89, 2.91]}, "next_atom_beyond_those_A": 3.2, "Voronoi_volume_A3": 14.9}, "nearest_atom_to_that_site_now_A": 2.26, "Al_to_that_A": 3.75, "over_the_lowest_form_eV": {"r²SCAN": 0.56}}, {"form": "F", "Al": {"height_A": 0.91, "neighbours_A": {"Rh": [2.46, 2.47, 2.58, 2.6, 2.62, 2.67, 2.77, 2.77, 2.93]}, "next_atom_beyond_those_A": 3.32, "Voronoi_volume_A3": 15.7, "from_the_nearest_Rh_site_A": 0.11, "Bader_charge_e": 2.01}, "emptiest_Rh_site_before_it_was_emptied": {"height_A": 1.38, "neighbours_A": {"Rh": [2.55, 2.61, 2.63, 2.66, 2.68, 2.68, 2.72, 2.72, 2.73, 2.74, 2.91]}, "next_atom_beyond_those_A": 3.59, "Voronoi_volume_A3": 14.5}, "nearest_atom_to_that_site_now_A": 2.34, "Al_to_that_A": 2.58, "over_the_lowest_form_eV": {"r²SCAN": 0.7}}], "lowest_form_over_the_lowest_state_of_Al_here_eV": {"r²SCAN": 0.92, "PBEsol": 0.99, "RPBE": 0.83}, "main_hops": [{"hop": 1, "between_forms": ["B", "D"], "atoms_that_move_A": [["Rh", 2.28], ["Al", 2.25]], "Al_at_the_top": {"height_A": 0.55, "neighbours_A": {"Rh": [2.32, 2.41, 2.46]}, "next_atom_beyond_those_A": 2.78, "Voronoi_volume_A3": 17.3, "Bader_charge_e": 1.9}, "top": "A saddle that converged only to 0.23 eV/Å.", "top_over_its_two_ends_eV": {"r²SCAN": [0.72, 0.46]}, "top_over_the_lowest_form_eV": {"r²SCAN": 0.81}}, {"hop": 2, "between_forms": ["D", "F"], "atoms_that_move_A": [["Rh", 2.29]], "Rh_at_the_top": {"height_A": 0.56, "neighbours_A": {"Al": [2.44], "Rh": [2.56, 2.58, 2.6, 2.71, 2.71, 2.72, 2.73, 2.87]}, "next_atom_beyond_those_A": 3.2, "Voronoi_volume_A3": 15.5, "Bader_charge_e": -0.39}, "top_over_its_two_ends_eV": {"r²SCAN": [0.62, 0.27]}, "top_over_the_lowest_form_eV": {"r²SCAN": 0.97}}, {"hop": 3, "between_forms": ["E", "F"], "atoms_that_move_A": [["Rh", 2.77]], "Rh_at_the_top": {"height_A": 0.57, "neighbours_A": {"Rh": [2.44, 2.53, 2.6, 2.61, 2.8, 3.03], "Al": [2.59]}, "next_atom_beyond_those_A": 3.11, "Voronoi_volume_A3": 17.1, "Bader_charge_e": -0.18}, "top_over_its_two_ends_eV": {"r²SCAN": [0.42, 0.28]}, "top_over_the_lowest_form_eV": {"r²SCAN": 0.98}}], "lowest_route_along_[-111]": {"hops_in_a_repeat": 12, "repeat_A": {"[-111]": 2.19, "[1-45]": 8.21}, "highest_hop": 3, "migration_barrier_eV": {"r²SCAN": 0.98, "PBEsol": 1.06, "RPBE": 0.9}}, "lowest_route_along_[1-45]": {"hops_in_a_repeat": 12, "repeat_A": {"[-111]": 2.19, "[1-45]": 8.21}, "highest_hop": 3, "migration_barrier_eV": {"r²SCAN": 0.98, "PBEsol": 1.06, "RPBE": 0.9}}}, {"defect": "Al as an interstitial, or on a site beside an interstitial Rh atom", "searched": {"PET-MAD": {"starts": 173, "forms": 30, "paths": 398}, "r²SCAN": {"forms": 7, "paths": 9, "further_tops_looked_at": 3}}, "forms": [{"form": "A", "Al": {"height_A": 0.5, "neighbours_A": {"Rh": [2.32, 2.33, 2.38, 2.38, 2.4, 2.4, 2.58, 2.59, 2.6]}, "next_atom_beyond_those_A": 3.25, "Voronoi_volume_A3": 11.5, "from_the_nearest_Rh_site_A": 2.09, "Bader_charge_e": 2.23}, "over_the_lowest_form_eV": {"r²SCAN": 0.0}}, {"form": "B", "Al": {"height_A": 1.14, "neighbours_A": {"Rh": [2.41, 2.41, 2.53, 2.54, 2.54, 2.55, 2.71, 2.73, 2.74, 2.85]}, "next_atom_beyond_those_A": 3.45, "Voronoi_volume_A3": 13.7, "from_the_nearest_Rh_site_A": 0.46, "Bader_charge_e": 2.13}, "Rh_atom_farthest_off_a_site": {"height_A": 0.48, "neighbours_A": {"Rh": [2.39, 2.41, 2.44, 2.48, 2.49, 2.53, 2.54, 2.67], "Al": [2.41]}, "next_atom_beyond_those_A": 3.2, "Voronoi_volume_A3": 12.1, "from_the_nearest_Rh_site_A": 2.0}, "Al_to_that_A": 2.41, "host_atoms_well_off_their_sites": 1, "over_the_lowest_form_eV": {"r²SCAN": 0.88}}, {"form": "C", "Al": {"height_A": 0.67, "neighbours_A": {"Rh": [2.4, 2.41, 2.47, 2.5, 2.51, 2.6, 2.67, 2.75, 2.94, 3.0]}, "next_atom_beyond_those_A": 3.21, "Voronoi_volume_A3": 13.5, "from_the_nearest_Rh_site_A": 0.3, "Bader_charge_e": 2.09}, "Rh_atom_farthest_off_a_site": {"height_A": 0.4, "neighbours_A": {"Rh": [2.35, 2.42, 2.44, 2.47, 2.5, 2.59, 2.59, 2.61], "Al": [2.41]}, "next_atom_beyond_those_A": 3.35, "Voronoi_volume_A3": 12.2, "from_the_nearest_Rh_site_A": 2.0}, "Al_to_that_A": 2.41, "host_atoms_well_off_their_sites": 1, "over_the_lowest_form_eV": {"r²SCAN": 0.91}}, {"form": "D", "Al": {"height_A": 1.38, "neighbours_A": {"Rh": [2.34, 2.38, 2.42, 2.45, 2.46, 2.53, 2.54, 2.57, 2.73, 2.84]}, "next_atom_beyond_those_A": 3.41, "Voronoi_volume_A3": 12.1, "from_the_nearest_Rh_site_A": 0.75, "Bader_charge_e": 2.2}, "Rh_atom_farthest_off_a_site": {"height_A": 0.55, "neighbours_A": {"Al": [2.38], "Rh": [2.39, 2.41, 2.49, 2.57, 2.58, 2.64, 2.69, 2.84, 2.94]}, "next_atom_beyond_those_A": 3.33, "Voronoi_volume_A3": 13.5, "from_the_nearest_Rh_site_A": 1.77}, "Al_to_that_A": 2.38, "host_atoms_well_off_their_sites": 2, "over_the_lowest_form_eV": {"r²SCAN": 1.68}}], "lowest_form_over_the_lowest_state_of_Al_here_eV": {"r²SCAN": 0.88, "PBEsol": 1.0, "RPBE": 0.81}, "main_hops": [{"hop": 1, "between_forms": ["B", "A"], "atoms_that_move_A": [["Al", 2.29], ["Rh", 2.06]], "Al_at_the_top": {"height_A": 0.25, "neighbours_A": {"Rh": [2.3, 2.4, 2.4, 2.46]}, "next_atom_beyond_those_A": 2.72, "Voronoi_volume_A3": 14.4, "Bader_charge_e": 2.13}, "top_over_its_two_ends_eV": {"r²SCAN": [0.38, 1.26]}, "top_over_the_lowest_form_eV": {"r²SCAN": 1.26}}, {"hop": 2, "between_forms": ["one that isn't listed", "D"], "atoms_that_move_A": [["Rh", 2.15], ["Rh", 0.82]], "Rh_at_the_top": {"height_A": 0.63, "neighbours_A": {"Rh": [2.36, 2.38, 2.51, 2.56, 2.58, 2.65, 2.89], "Al": [2.38]}, "next_atom_beyond_those_A": 2.99, "Voronoi_volume_A3": 14.0, "Bader_charge_e": -0.33}, "top_over_the_lowest_form_eV": {"r²SCAN": 1.75}}, {"hop": 3, "between_forms": ["D", "B"], "atoms_that_move_A": [["Rh", 1.65], ["Rh", 0.84]], "Rh_at_the_top": {"height_A": 0.26, "neighbours_A": {"Rh": [2.36, 2.53, 2.53, 2.53, 2.57, 2.67, 2.77, 2.79], "Al": [2.43]}, "next_atom_beyond_those_A": 3.22, "Voronoi_volume_A3": 14.1, "Bader_charge_e": -0.27}, "top_over_its_two_ends_eV": {"r²SCAN": [0.1, 0.9]}, "top_over_the_lowest_form_eV": {"r²SCAN": 1.78}}, {"hop": 4, "between_forms": ["C", "A"], "atoms_that_move_A": [["Al", 2.56], ["Rh", 2.13]], "Al_at_the_top": {"height_A": 0.05, "neighbours_A": {"Rh": [2.53, 2.62, 2.65, 2.67, 2.68, 2.71, 2.74, 2.8, 2.96, 2.98, 3.13]}, "next_atom_beyond_those_A": 3.55, "Voronoi_volume_A3": 15.9, "Bader_charge_e": 1.95}, "top_over_its_two_ends_eV": {"r²SCAN": [1.22, 2.13]}, "top_over_the_lowest_form_eV": {"r²SCAN": 2.13}}], "lowest_route_along_[-111]": {"hops_in_a_repeat": 8, "repeat_A": {"[-111]": 6.58, "[1-45]": 0.0}, "highest_hop": 3, "migration_barrier_eV": {"r²SCAN": 1.78, "PBEsol": 1.83, "RPBE": 1.55}}, "lowest_route_along_[1-45]": {"hops_in_a_repeat": 2, "repeat_A": {"[-111]": 2.19, "[1-45]": 4.11}, "highest_hop": 4, "migration_barrier_eV": {"r²SCAN": 2.13, "PBEsol": 2.11, "RPBE": 1.88}}}], "result": {"in the perfect crystal": {"carried_in_r²SCAN_by": "Al in place of Rh, with one Rh vacancy", "activation_energy_eV": {"r²SCAN": 3.47, "PBEsol": 3.81, "RPBE": 3.21}}, "along [-111]": {"carried_in_r²SCAN_by": "Al in place of Rh, with one Rh vacancy", "activation_energy_eV": {"r²SCAN": 1.9, "PBEsol": 2.05, "RPBE": 1.73}}, "along [1-45]": {"carried_in_r²SCAN_by": "Al in place of Rh, with one Rh vacancy", "activation_energy_eV": {"r²SCAN": 1.9, "PBEsol": 2.05, "RPBE": 1.73}}, "segregation_energy_eV_negative_if_bound": {"r²SCAN": -0.12, "PBEsol": -0.19, "RPBE": -0.14}, "easiest_top_over_the_lowest_state_in_the_perfect_crystal_eV": {"r²SCAN": 1.78, "PBEsol": 1.86, "RPBE": 1.59}, "easiest_direction_less_the_perfect_crystal_eV": {"r²SCAN": -1.57, "PBEsol": -1.76, "RPBE": -1.48}, "agreement": "The methods agree on the sign. In r²SCAN, PBEsol and RPBE the activation energy is lower along the boundary. They span 0.28 eV, or 16% of the largest.", "with_the_segregation_energy_counted": {"about": "That difference plus the segregation energy is the change in the activation energy of the flux of Al, while it's dilute and in equilibrium with the perfect crystal. A strongly bound one soon fills its sites, and then gains less.", "easiest_direction_less_the_perfect_crystal_eV": {"r²SCAN": -1.68, "PBEsol": -1.95, "RPBE": -1.62}, "agreement": "The methods agree on the sign. In r²SCAN, PBEsol and RPBE that flux has a lower activation energy along the boundary. They span 0.33 eV, or 17% of the largest."}, "log10_rates": {"about": "The common logarithm of (kT/h) exp(−E/kT), per second, with that activation energy as E. The prefactor is assumed, and entropies and correlation are left out, so it may be off by a few powers of ten.", "at_100_C": {"easiest direction": {"r²SCAN": -12.8, "PBEsol": -14.8, "RPBE": -10.5, "spread": 4.3}, "perfect crystal": {"r²SCAN": -34.0, "PBEsol": -38.6, "RPBE": -30.5, "spread": 8.1}}, "at_400_C": {"easiest direction": {"r²SCAN": -1.1, "PBEsol": -2.2, "RPBE": 0.2, "spread": 2.4}, "perfect crystal": {"r²SCAN": -12.8, "PBEsol": -15.4, "RPBE": -10.9, "spread": 4.5}}}}, "structures": {"of": "Al in place of Rh, with one Rh vacancy, at the boundary, relaxed in r²SCAN", "cell_A": [[8.7772, -4.1051, 0.0], [2.1943, 8.2103, 0.0], [0.0, 0.0, 24.8754]], "boundary_at_z_A": 12.44, "symbols": "Rh Rh Rh Rh Rh Rh Rh Rh Rh Rh Rh Rh Rh Rh Rh Rh Rh Rh Rh Rh Rh Rh Rh Rh Rh Rh Rh Rh Rh Rh Rh Rh Rh Rh Rh Rh Rh Rh Rh Rh Rh Rh Rh Rh Rh Rh Rh Rh Rh Rh Rh Rh Rh Rh Rh Rh Rh Rh Rh Rh Rh Rh Rh Rh Rh Rh Rh Rh Rh Rh Rh Rh Rh Rh Rh Rh Rh Rh Rh Rh Rh Rh Rh Rh Rh Rh Rh Rh Rh Rh Rh Rh Rh Rh Rh Rh Rh Rh Rh Rh Rh Rh Rh Rh Rh Rh Rh Rh Rh Rh Rh Rh Rh Rh Rh Rh Rh Rh Rh Rh Rh Rh Rh Rh Rh Rh Rh Rh Rh Rh Rh Rh Rh Rh Rh Rh Rh Rh Rh Rh Rh Rh Al", "lowest_form_A": [[2.66, 3.67, 0.52], [0.66, 5.29, 0.85], [0.54, 2.43, 1.38], [-1.68, 3.95, 1.9], [1.61, 3.95, 22.97], [1.64, 6.53, 23.5], [-0.44, 1.18, 24.03], [-0.63, 3.67, 24.35], [9.25, 3.67, 0.52], [7.24, 5.29, 0.85], [7.12, 2.43, 1.38], [4.9, 3.95, 1.9], [8.19, 3.95, 22.97], [8.22, 6.53, 23.5], [6.14, 1.18, 24.03], [5.96, 3.67, 24.35], [7.05, 7.78, 0.52], [5.04, 9.39, 0.85], [4.93, 6.53, 1.38], [2.71, 8.06, 1.9], [6.0, 8.06, 22.97], [6.02, 10.64, 23.5], [3.95, 5.29, 24.03], [3.76, 7.78, 24.35], [2.75, 5.43, 2.44], [2.74, 2.77, 2.96], [0.54, 4.24, 3.42], [0.55, 1.61, 3.95], [-1.64, 3.07, 4.46], [2.75, 4.52, 4.99], [0.55, 5.98, 5.48], [0.56, 3.35, 5.98], [0.56, 0.73, 6.5], [2.75, 6.3, 6.98], [2.75, 3.64, 7.53], [0.56, 5.11, 8.04], [0.58, 2.48, 8.54], [-1.64, 3.94, 9.04], [2.76, 5.41, 9.53], [2.79, 2.76, 10.16], [0.58, 4.22, 10.6], [0.54, 1.63, 11.05], [2.66, 7.04, 11.58], [-0.52, 4.57, 12.96], [1.51, 2.97, 13.14], [1.6, 5.83, 13.73], [3.89, 4.28, 14.24], [-0.59, 2.79, 14.82], [-0.58, 5.48, 15.34], [1.63, 3.98, 15.77], [1.62, 6.61, 16.33], [3.81, 5.14, 16.84], [-0.56, 3.69, 17.36], [1.62, 2.23, 17.88], [1.63, 4.86, 18.36], [1.62, 7.48, 18.89], [-0.56, 1.91, 19.38], [-0.56, 4.55, 19.89], [1.64, 3.09, 20.42], [1.64, 5.73, 20.92], [3.82, 4.25, 21.46], [-0.56, 2.78, 21.92], [-0.55, 5.44, 22.44], [9.33, 5.43, 2.44], [9.32, 2.77, 2.96], [7.12, 4.24, 3.42], [7.13, 1.61, 3.95], [4.94, 3.07, 4.46], [9.33, 4.53, 4.98], [7.14, 5.99, 5.5], [7.13, 3.35, 5.97], [7.14, 0.73, 6.51], [9.33, 6.3, 7.0], [9.32, 3.65, 7.5], [7.13, 5.11, 8.04], [7.13, 2.48, 8.53], [4.96, 3.94, 9.13], [9.34, 5.41, 9.52], [9.34, 2.75, 10.04], [7.16, 4.23, 10.65], [7.12, 1.63, 11.04], [9.2, 7.0, 11.62], [9.41, 4.52, 11.95], [7.93, 2.97, 13.18], [8.16, 5.76, 13.79], [10.46, 4.28, 14.31], [5.98, 2.84, 14.8], [6.02, 5.44, 15.32], [8.21, 3.98, 15.8], [8.2, 6.61, 16.33], [10.4, 5.15, 16.85], [6.01, 3.69, 17.37], [8.21, 2.23, 17.88], [8.22, 4.86, 18.36], [8.21, 7.49, 18.88], [6.02, 1.91, 19.39], [6.02, 4.55, 19.89], [8.22, 3.09, 20.42], [8.22, 5.73, 20.92], [10.4, 4.25, 21.45], [6.02, 2.78, 21.92], [6.03, 5.44, 22.44], [7.14, 9.54, 2.44], [7.12, 6.88, 2.96], [4.93, 8.34, 3.42], [4.94, 5.71, 3.97], [2.75, 7.17, 4.46], [7.14, 8.64, 4.99], [4.95, 10.09, 5.49], [4.94, 7.46, 6.0], [4.95, 4.82, 6.53], [7.13, 10.41, 7.01], [7.14, 7.76, 7.52], [4.95, 9.22, 8.03], [4.94, 6.57, 8.56], [2.76, 8.04, 9.04], [7.13, 9.54, 9.56], [7.14, 6.87, 10.06], [4.96, 8.33, 10.56], [5.01, 5.71, 11.12], [7.2, 11.29, 11.88], [7.17, 8.64, 11.98], [3.95, 8.65, 12.96], [5.86, 6.82, 13.16], [6.01, 9.91, 13.84], [8.24, 8.38, 14.33], [3.83, 6.88, 14.82], [3.83, 9.57, 15.35], [6.02, 8.09, 15.8], [6.0, 10.73, 16.35], [8.2, 9.27, 16.84], [3.82, 7.79, 17.37], [6.01, 6.33, 17.86], [6.02, 8.97, 18.36], [6.01, 11.59, 18.9], [3.83, 6.01, 19.38], [3.83, 8.66, 19.89], [6.03, 7.19, 20.4], [6.02, 9.83, 20.92], [8.21, 8.36, 21.45], [3.83, 6.88, 21.92], [3.84, 9.54, 22.44], [2.91, 4.58, 11.94]], "top_of_the_easiest_route_A": [[2.66, 3.67, 0.52], [0.66, 5.29, 0.85], [0.54, 2.43, 1.38], [-1.68, 3.95, 1.9], [1.61, 3.95, 22.97], [1.64, 6.53, 23.5], [-0.44, 1.18, 24.03], [-0.63, 3.67, 24.35], [9.25, 3.67, 0.52], [7.24, 5.29, 0.85], [7.12, 2.43, 1.38], [4.9, 3.95, 1.9], [8.19, 3.95, 22.97], [8.22, 6.53, 23.5], [6.14, 1.18, 24.03], [5.96, 3.67, 24.35], [7.05, 7.78, 0.52], [5.04, 9.39, 0.85], [4.93, 6.53, 1.38], [2.71, 8.06, 1.9], [6.0, 8.06, 22.97], [6.02, 10.64, 23.5], [3.95, 5.29, 24.03], [3.76, 7.78, 24.35], [2.74, 5.44, 2.43], [2.72, 2.78, 2.95], [0.52, 4.25, 3.42], [0.52, 1.62, 3.94], [-1.67, 3.08, 4.45], [2.72, 4.54, 4.98], [0.52, 6.0, 5.48], [0.51, 3.36, 5.97], [0.52, 0.75, 6.49], [2.7, 6.32, 6.99], [2.7, 3.67, 7.49], [0.49, 5.13, 8.02], [0.5, 2.5, 8.54], [-1.7, 3.95, 9.06], [2.68, 5.46, 9.5], [2.71, 2.81, 10.06], [0.57, 4.28, 10.58], [0.52, 1.67, 11.1], [2.95, 4.65, 11.88], [-0.44, 4.5, 12.96], [1.63, 2.93, 13.24], [1.69, 5.71, 13.84], [3.94, 4.26, 14.31], [-0.49, 2.76, 14.84], [-0.49, 5.42, 15.38], [1.7, 3.93, 15.85], [1.7, 6.59, 16.34], [3.88, 5.14, 16.86], [-0.52, 3.66, 17.39], [1.68, 2.2, 17.89], [1.68, 4.84, 18.38], [1.67, 7.46, 18.91], [-0.52, 1.89, 19.39], [-0.52, 4.54, 19.9], [1.67, 3.08, 20.42], [1.66, 5.72, 20.93], [3.84, 4.24, 21.46], [-0.55, 2.78, 21.92], [-0.54, 5.44, 22.44], [9.32, 5.44, 2.43], [9.3, 2.78, 2.95], [7.1, 4.25, 3.42], [7.11, 1.62, 3.95], [4.91, 3.08, 4.45], [9.3, 4.54, 4.98], [7.1, 6.0, 5.48], [7.09, 3.36, 5.97], [7.11, 0.74, 6.51], [9.28, 6.31, 6.99], [9.28, 3.67, 7.49], [7.07, 5.12, 8.02], [7.06, 2.48, 8.52], [4.89, 3.98, 9.09], [9.27, 5.43, 9.51], [9.23, 2.78, 10.05], [7.08, 4.24, 10.55], [7.06, 1.62, 11.1], [9.16, 7.06, 11.59], [9.32, 4.58, 11.91], [6.19, 4.56, 12.97], [8.16, 2.86, 13.26], [8.23, 5.82, 13.83], [10.52, 4.24, 14.26], [6.08, 2.77, 14.84], [6.08, 5.47, 15.35], [8.29, 3.96, 15.8], [8.27, 6.59, 16.36], [10.47, 5.11, 16.85], [6.07, 3.67, 17.39], [8.27, 2.21, 17.88], [8.26, 4.84, 18.37], [8.25, 7.46, 18.91], [6.07, 1.9, 19.39], [6.06, 4.54, 19.9], [8.25, 3.08, 20.42], [8.24, 5.72, 20.93], [10.42, 4.24, 21.46], [6.04, 2.77, 21.92], [6.04, 5.44, 22.44], [7.13, 9.54, 2.44], [7.11, 6.88, 2.95], [4.91, 8.35, 3.43], [4.92, 5.72, 3.95], [2.72, 7.19, 4.45], [7.11, 8.65, 4.99], [4.91, 10.12, 5.48], [4.9, 7.47, 5.98], [4.9, 4.84, 6.51], [7.09, 10.42, 7.01], [7.08, 7.77, 7.51], [4.89, 9.25, 8.0], [4.86, 6.58, 8.54], [2.7, 8.07, 9.06], [7.09, 9.53, 9.54], [7.01, 6.83, 10.07], [4.91, 8.42, 10.45], [4.93, 6.33, 11.87], [7.01, 11.07, 11.68], [7.04, 8.49, 12.03], [4.1, 8.59, 12.89], [6.1, 9.9, 13.89], [8.3, 8.35, 14.34], [3.92, 6.86, 14.77], [3.89, 9.51, 15.34], [6.09, 8.06, 15.83], [6.08, 10.71, 16.38], [8.26, 9.23, 16.86], [3.88, 7.76, 17.37], [6.06, 6.32, 17.89], [6.07, 8.94, 18.38], [6.06, 11.58, 18.92], [3.87, 6.0, 19.39], [3.86, 8.64, 19.9], [6.06, 7.18, 20.43], [6.05, 9.82, 20.92], [8.23, 8.35, 21.46], [3.84, 6.88, 21.92], [3.85, 9.54, 22.44], [2.47, 7.12, 11.64]]}, "run_times": ["search for forms and paths on the learned potential PET-MAD, 22 runs (107 to 145 atoms): 2 to 953 s each on 8 vCPUs (AMD EPYC, Intel Xeon).", "search for forms and paths on the learned potential PET-MAD, 2 runs (143 to 145 atoms): 1,644 to 2,905 s each on 16 vCPUs (AMD EPYC, Intel Xeon).", "force constants on the learned potential PET-MAD, from which DFT's optimiser starts, 18 runs (143 to 145 atoms): 38 to 327 s each on 8 vCPUs (AMD EPYC, Intel Xeon).", "r²SCAN relaxations of forms, paths and saddles in the DFT code, 24 runs (143 to 145 atoms): 11 to 157 s each on one H100.", "r²SCAN single point, with a search for lower electronic states, in the DFT code, 23 runs (107 to 145 atoms): 33 to 57 s each on one H100.", "PBEsol stresses of the perfect crystal, for its lattice, in the DFT code (1 atoms): 6 s on 16 vCPUs (AMD EPYC).", "PBEsol single point, with a search for lower electronic states, in the DFT code, 8 runs (143 to 145 atoms): 23 to 36 s each on one H100.", "RPBE stresses of the perfect crystal, for its lattice, in the DFT code (1 atoms): 5 s on 16 vCPUs (AMD EPYC).", "RPBE single point, with a search for lower electronic states, in the DFT code, 8 runs (143 to 145 atoms): 25 to 37 s each on one H100.", "r²SCAN single point, with a search for lower electronic states, in the DFT code, 2 runs (108 to 144 atoms): 39 to 45 s each on one H200.", "PBEsol single point, with a search for lower electronic states, in the DFT code (144 atoms): 28 s on one H200.", "RPBE single point, with a search for lower electronic states, in the DFT code (144 atoms): 24 s on one H200.", "r²SCAN relaxations of forms, paths and saddles in the DFT code, 5 runs (107 to 108 atoms): 443 to 1,159 s each on 8 vCPUs (Intel Xeon).", "PBEsol single point, with a search for lower electronic states, in the DFT code, 4 runs (107 to 108 atoms): 139 to 449 s each on 8 vCPUs (AMD EPYC, AMD EPYC 9755, Intel Xeon).", "RPBE single point, with a search for lower electronic states, in the DFT code, 4 runs (107 to 108 atoms): 259 to 622 s each on 8 vCPUs (AMD EPYC, Intel Xeon)."]}